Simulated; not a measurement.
{"property": "nucleation of a metal on a surface: a small cluster, flat against heaped", "metal": "Ag", "atoms": 3, "substrate": "α-cristobalite SiO₂(101) with 4.9 single silanols per nm²", "series": ["Ag clusters on α-cristobalite SiO₂(101) with 4.9 single silanols per nm², by the number of atoms", "Clusters of 3 atoms on α-cristobalite SiO₂(101) with 4.9 single silanols per nm², by the metal", "Clusters of 3 Ag atoms, by the substrate"], "slab": "The slab was cut from the bulk crystal, with two sheets of tetrahedra. Its lowest layers are held at the bulk's places, and their cut bonds are capped with H. Its top was annealed with the learned potential PET-MAD-S 1.6, and r²SCAN+rVV10 then chose among several forms. Its cell has 112 atoms.", "method": "Plane-wave PAW DFT, with a dipole correction, a 2×2 k-mesh and 0.03 eV of Gaussian smearing, from which the energies are extrapolated to none. r²SCAN+rVV10 (cutoff 570 eV) chose the structures. PBEsol (510 eV) and rev-vdW-DF2 (510 eV) relaxed those again wherever they give a value, with no wider search. All are on r²SCAN+rVV10's lattice. In the DFT code each final energy had a search for lower electronic states with collinear spins, which doesn't try every magnetic order. There is no spin–orbit, zero-point or thermal term, and no vibrations were calculated. The free atom is in each method's lowest state, which needn't be the real atom's.", "search": "The learned potentials PET-MAD-S v1.6.0 and PET-OMat-S v1.0.0 (with D3) and a third one relaxed 390 random, grown and altered starts, and any that split or came within 4.3 Å of its periodic image was dropped. r²SCAN+rVV10 at 450 eV on a 1×1 k-mesh shifted off Γ began to relax 18 of their low structures, and went on with 8, of which 4 had the full settings. A potential also chose some of the relaxations' steps, but every structure here ends on DFT's own forces (at most 0.06 eV/Å, or 0.08 in the other relaxed methods).", "definitions": "A cluster is heaped if an atom sits on top of others, or stands over 1.2 Å above one and clearly further from the slab, so an upright one counts. Any other is called flat, and can be tilted, puckered or even three-dimensional. Either may be a saddle. One under which a bond of the slab has parted counts apart, as reacted. Reactions, alloying and defects weren't searched for. But for their difference, the energies are of the lower of flat and heaped, and a positive binding is a gain.", "known_errors": "This method missed our own marks against measurements. In r²SCAN+rVV10, dimers' binding on metals had a median error of 47% (0.09 eV; always guessing the measured median gives 34%), too strong in 6 of 14, with the right sign in 10 of 11 changes over 0.1 eV. Lone atoms' binding, nearly all on metals, had a median error of 26% (0.53 eV; always guessing the measured median gives 15%), too strong in 21 of 26, with the right sign in 48 of 62 changes over 0.1 eV. Whether the flat cluster of six is the lower gave the observed wetting in 50 of 59 pairs, and wrongly said 'wets' in 9 and 'does not wet' in 0, while guessing that metals alone are wetted gets 50. No nitride, silica or passivated face was among these. A search of twice the effort from another seed, on 25 random pairs of this sort, ended over 0.1 eV lower for 8 of 129 structures and as much higher for 1 (by at most 1.2 eV, or 11% of that one's binding against free atoms). It found 6 forms that the first hadn't, and missed 3. With a denser mesh (and a metal one layer thicker) or a wider sheet, the binding per atom of 12 clusters of four against free atoms moved by at most 0.09 eV (2%). Heaped less flat moved by at most 0.11 eV (10% of its mean size), but for one case whose new search missed the lowest heap, by 2.0 eV.", "doubts": ["Some of these results are doubtful; see the notes after them."], "energies_eV": {"heaped less flat, for the whole cluster (positive if flat is lower)": {"r²SCAN+rVV10": -0.02, "PBEsol": -0.1, "rev-vdW-DF2": -0.05}, "binding per atom, against lone adatoms": {"r²SCAN+rVV10": 0.95, "PBEsol": 1.08, "rev-vdW-DF2": 0.96}, "binding of the last atom, against a lone adatom": {"r²SCAN+rVV10": 0.95, "PBEsol": 0.99, "rev-vdW-DF2": 0.85}, "energy per atom over the bulk metal": {"r²SCAN+rVV10": 1.81, "PBEsol": 1.77, "rev-vdW-DF2": 1.58}, "binding per atom, against free atoms": {"r²SCAN+rVV10": 1.36, "PBEsol": 1.32, "rev-vdW-DF2": 1.18}}, "agreement_on_the_sign": {"heaped less flat, for the whole cluster (positive if flat is lower)": "too close to tell, as a value is within 0.05 eV of zero", "binding per atom, against lone adatoms": "all 3 methods agree"}, "structures_in_r²SCAN+rVV10": {"surface_cell_ang": [[12.86, 0.0], [-2.05, 12.69]], "flat": {"shape": "planar", "raised_atoms": 0, "distances_between_neighbours_ang": [2.57, 2.67, 2.74], "each_atom's_nearest_in_the_slab_ang": ["H 2.36", "O 2.34", "O 2.47"], "heights_over_the_clean_slab's_highest_atom_but_H_ang": [1.91, 1.25, 1.51], "largest_move_of_a_slab_atom_but_H_ang": 0.37, "bader_charge_e": 0.08, "atoms'_Hirshfeld_moments_muB": [0.4, 0.1, 0.2], "moment_of_the_cell_muB": 1.0, "highest_filled_and_lowest_empty_level_on_the_mesh_from_the_vacuum_eV": [-3.77, -2.84], "binding_within_the_cluster_lifted_off_and_frozen_eV": 2.87, "binding_of_that_frozen_cluster_to_the_slab_eV": 1.19, "distance_to_its_periodic_image_ang": 10.2, "atoms_from_its_middle_ang": ["Ag -0.72 1.37 0.35", "Ag 1.46 -0.03 -0.31", "Ag -0.74 -1.34 -0.04"], "nearest_slab_atoms_ang": ["O 3.19 0.39 -1.83", "H -0.79 3.22 -1.11", "O -2.46 -2.40 -1.46", "O -1.16 -0.71 -2.93", "H 4.11 0.57 -1.56", "H -2.64 -3.35 -1.42", "O -0.63 3.77 -1.92", "O 1.39 -0.52 -3.57", "Si -2.39 -1.73 -2.96", "Si 2.95 -0.20 -3.35"]}, "heaped": {"shape": "planar", "raised_atoms": 1, "distances_between_neighbours_ang": [2.63, 2.64, 2.75], "each_atom's_nearest_in_the_slab_ang": ["H 2.59", "O 2.33, O 2.66", "H 2.63, H 2.80"], "heights_over_the_clean_slab's_highest_atom_but_H_ang": [1.91, 0.85, 2.71], "largest_move_of_a_slab_atom_but_H_ang": 0.28, "bader_charge_e": 0.08, "atoms'_Hirshfeld_moments_muB": [0.4, 0.1, 0.4], "moment_of_the_cell_muB": 1.0, "highest_filled_and_lowest_empty_level_on_the_mesh_from_the_vacuum_eV": [-3.86, -2.93], "binding_within_the_cluster_lifted_off_and_frozen_eV": 2.87, "binding_of_that_frozen_cluster_to_the_slab_eV": 1.21, "distance_to_its_periodic_image_ang": 10.6, "atoms_from_its_middle_ang": ["Ag -1.27 -0.90 0.09", "Ag 1.07 -0.38 -0.97", "Ag 0.20 1.28 0.89"], "nearest_slab_atoms_ang": ["O 2.67 -1.65 -2.10", "H -1.10 1.21 -1.40", "O 2.38 1.78 -1.80", "H 2.05 2.22 -1.00", "H 3.59 -1.50 -1.82", "O -0.49 -0.43 -3.65", "O -1.25 1.73 -2.21"]}}, "lone_adatom": {"binding_against_the_free_atom_eV": {"r²SCAN+rVV10": 0.41, "PBEsol": 0.23, "rev-vdW-DF2": 0.22}, "in_r²SCAN+rVV10": {"each_atom's_nearest_in_the_slab_ang": ["H 2.38, O 2.51, O 2.82"], "heights_over_the_clean_slab's_highest_atom_but_H_ang": [0.95], "largest_move_of_a_slab_atom_but_H_ang": 0.29, "bader_charge_e": 0.07, "atoms'_Hirshfeld_moments_muB": [0.7], "moment_of_the_cell_muB": 1.0, "highest_filled_and_lowest_empty_level_on_the_mesh_from_the_vacuum_eV": [-4.23, -2.97]}}, "free_atom's_unpaired_electrons": {"r²SCAN+rVV10": 1.0, "PBEsol": 1.0, "rev-vdW-DF2": 1.0, "HSE06+D3(BJ)": 1.0}, "bulk_metal_cohesive_energy_eV": {"r²SCAN+rVV10": 3.17, "PBEsol": 3.09, "rev-vdW-DF2": 2.77}, "clean_slab_in_r²SCAN+rVV10": {"band_edges_from_the_vacuum_on_a_2x2_mesh_through_Gamma_eV": [-8.31, -1.59]}, "other_runs": "Those of the lone adatom, the clean slab and the other references are in this pair's record of two atoms, and each smaller cluster's in its own.", "notes_on_the_results": {"doubts": ["Under the flat cluster, a slab atom over 4.5 Å away moved by 1.4 Å, so its energy may include a change of the surface itself."]}, "run_times": ["relaxations with a learned potential, and not DFT, 4 runs (115 atoms): 1 to 27 s each on one shared H100.", "search for a cluster's structures on the learned potential PET-MAD-S v1.6.0 (115 atoms): 1,421 s on 8 vCPUs (AMD EPYC).", "search for a cluster's structures on the learned potential PET-OMat-S v1.0.0 (115 atoms): 2,331 s on 8 vCPUs (AMD EPYC).", "r²SCAN+rVV10 points of a first look at a cluster, in the DFT code, 10 runs (115 atoms): 90 to 360 s each on 8 vCPUs (AMD EPYC, Intel Xeon).", "r²SCAN+rVV10 points of a first look at a cluster (first steps chosen on PET-MAD-S v1.6.0, corrected to them), in the DFT code, 4 runs (115 atoms): 107 to 176 s each on 8 vCPUs (AMD EPYC, Intel Xeon).", "r²SCAN+rVV10 points of a first look at a cluster (first steps chosen on PET-OMat-S v1.0.0, corrected to them), in the DFT code, 4 runs (115 atoms): 98 to 208 s each on 8 vCPUs (AMD EPYC, Intel Xeon).", "r²SCAN+rVV10 points that relax a cluster, in the DFT code, 8 runs (115 atoms): 130 to 312 s each on 8 vCPUs (AMD EPYC, Intel Xeon).", "r²SCAN+rVV10 points that relax a cluster, with the search for lower states, in the DFT code, 4 runs (115 atoms): 269 to 434 s each on 16 vCPUs (AMD EPYC, Intel Xeon).", "PBEsol points that relax a cluster, with the search for lower states, in the DFT code, 2 runs (115 atoms): 189 to 306 s each on 16 vCPUs (AMD EPYC, Intel Xeon).", "rev-vdW-DF2 points that relax a cluster, with the search for lower states, in the DFT code, 2 runs (115 atoms): 434 to 477 s each on 16 vCPUs (AMD EPYC 9755, Intel Xeon).", "r²SCAN+rVV10 single points of a cluster lifted off its slab, with the search for lower states, in the DFT code, 2 runs (3 atoms): 222 to 240 s each on 8 vCPUs (Intel Xeon)."]}